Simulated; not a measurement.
{"series": "Thermal ALD on NiSi₂(111) with SiH2I2", "what_changes": "the metal's precursor", "about": "These values are gathered from the members' own records, and the series may have further members that aren't given here. A pair of members is compared in the methods that have both. The methods disagree on it if two put it in opposite orders, each by more than any stated margin, and it's otherwise too close to tell if one is within that margin. Signs are counted likewise. A percentage is null where the mean size is within the margin. Agreement between methods doesn't show that they're right.", "quantities": [{"quantity": "the lowest temperature at which the film grows, limited or not, in K", "methods_and_checks": ["Our own mean-field simulations of thermal ALD on one face of the film, every 25 °C from 50 to 650 °C, with rate constants from plane-wave DFT: rev-vdW-DF2's structures and vibrations, and each functional's single points. Doses are 10 Pa of the precursor for 2 s and 100 Pa of each co-reactant for 10 s. optB88-vdW is close kin to rev-vdW-DF2, and RPBE has no dispersion, which can give a molecule a false barrier to landing. The model has only the film's own surface and buries free carbon only where a quantity says so, so it can miss the decomposition that ends a real window. It assumes that by-products never return, so that an uphill cycle can run, that a dose of Si or B limits itself, and that just one layer of a compound film can react in a cycle, and mixes freely. It also assumes that H and a co-reactant's own species don't crowd the precursor's, though in DFT's layers they do. Many windows rest on that, so a note gives rev-vdW-DF2's value with shared crowding where it differs. Each cycle has its own list of steps, whose choice can change a carbon-bearing precursor's growth hundreds of times, and decide whether there is any. A full layer can jam, since a step's products need their whole size in it, which can give a false lack of growth. Growth can be very sensitive to those sizes: making one residue 7% smaller cut one cycle's a hundredfold, and giving fragments that differ only in H their own sizes, in place of one, moved some onsets by over 200 K, in several functionals alike. Growth counts as the film's where it's near its composition, the precursor doesn't go on depositing with its residues, and no one foreign solid stays favoured, with over one atom a nm² of its foreign elements on the face, through all the doses (in unlimited growth, the precursor's) of the last cycle, or of most of the last ones where they swing. One usually is after some dose, so a real film may be impure. Growth doesn't count as self-limited where a longer dose of the precursor, or of a co-reactant with Al or Zn, was found to raise the deposit steeply, to several layers. All four functionals put every checked deposition from a halide, a carbonyl or RuO4 too far uphill, by about half of its enthalpy's mean size, so a lack of growth, or etching, may be false even where they agree. This model missed our pass mark against published processes (70% of each outcome right, and temperatures within 50 K, better than guessing their median and 75% in order). So did an earlier version, whose cases guided its changes. It ran at its own doses, on flat faces, and is fitted to no case, but wasn't built blind to any. Growth counted, self-limited or not, at any temperature that the paper tried, unless one foreign solid stayed favoured. The figures are rev-vdW-DF2's. Its new cases are too few for a pass. Of 6 processes that grew the metal, it grew it in 3, but all of those are just old cases with one more dose. In 6 that grew an oxide or a nitride, it grew no metal, but nothing else either. For 7 precursors, its temperatures of decomposition were a mean 219 K from the published ones (42% of the absolute temperature; +162 K with its sign), or 120 K (23%; +40 K) if their carbon can become graphite, against 85 K for guessing their median. Many of the published ones are only upper bounds, and one is disputed. On the old cases, which are no test of the changes, it grew the metal in 19 of the 24 that did (RPBE in 4, and rev-vdW-DF2 in 2 if every adsorbate crowds every other), and wrongly in 3 of the 11 that didn't. It was off by 78 K (16%; +58 K) in 18 lowest reported temperatures of growth, against 47 K for guessing, and by 267 K (50%; +255 K) in 8 of decomposition, or 126 K (24%; +37 K) with graphite, against 86 K. Temperatures outside 50 to 650 °C count as those ends, and without graphite 9 of the 15 precursors didn't decompose below 650 °C. Most of the processes that grew the metal burn the ligands of Ru, Rh or Ir, and none confirms the model's growth from a chloride, or of a silicide or an aluminide. The model also missed our pass mark on published processes for Co, Cu, Ni, Pt, W and four nitrides, with no silicide or aluminide among them. They were listed beforehand, but the model was then changed after runs on closely related cycles, and a few weren't calculated. In rev-vdW-DF2 it grew the metal in 13 of 15 that did (7 if every adsorbate crowds every other, and 4 in RPBE), though two of those were only a Cu precursor's own decomposition. The count stayed at 13 until more of nitrogen's steps were added, which made it 14, but that came after these results had been seen, so the gain is no test. It grew the metal in just 2 of 12 more that had been set aside as poorer tests. It grew a conducting nitride in 2 of 10 that did, and only from 450 °C. Of 28 that gave an oxide, another nitride or nothing, it wrongly grew the conductor in 11 (4 with that crowding), and nothing in 14. With O₂ or O₃ as the only co-reactant, all 12 processes of Co, Cu, Ni and W really gave oxides, but it gave the metal in 7. It was off by a mean 122 K (23% of the absolute temperature; +89 K with its sign) in 11 lowest reported temperatures of growth, most of all on the nitrides, against 79 K for guessing their median. In 11 temperatures of decomposition, many only bounds and none on Cu or Ni, it was off by 264 K (51%; +264 K), or 135 K (26%; +84 K) with graphite, against 66 K. Those figures count as 650 °C the 2 that didn't grow below that, and the 7 that didn't decompose (1 with graphite)."], "members": [{"member": "Ni(CH2CHCH2)2", "note": "None up to 923 K in rev-vdW-DF2, r²SCAN+rVV10, optB88-vdW and RPBE. Any metal from the precursor by itself grows at this compound face's rates, though it would soon cover the face, so such growth may be false. The precursor's carbon has no sink in the model's main runs, so any that stays shuts the face, and limits the growth by assumption. A lack of deposition by the precursor alone, or a window's upper end, is therefore no sign that it's stable. In the other limit, if its carbon can also become graphite with no barrier, which may be too easy, the precursor alone first goes on depositing at 250 °C in rev-vdW-DF2. Only bare C atoms and chains become graphite, so any other fragments can jam the face, and delay that by over 100 K. Growth counts as self-limited at 300 °C in optB88-vdW, though it's unlimited at a lower temperature. Only thresholds tell the two apart, so it may still rise in step with the dose. At 225 °C in RPBE, where no growth is given, Ni starts to deposit within 200 more cycles, though perhaps not as the pure film. A functional was run so long at one temperature at most, so growth may start late at others too. Near or below the simulated amounts of Ni* and CH2CHCH2*, DFT's layers rebuild the face or react, so their saturation is unsure, and a real face may go on reacting."}, {"member": "Ni(CH2CHCH2)Cp", "note": "None up to 923 K in r²SCAN+rVV10 and RPBE. With shared crowding, 923 K. How much of it would form wasn't calculated. The model keeps such atoms on top, for another dose to remove, so a real film may be less pure, or that solid. Any metal from the precursor by itself grows at this compound face's rates, though it would soon cover the face, so such growth may be false. The precursor's carbon has no sink in the model's main runs, so any that stays shuts the face, and limits the growth by assumption. A lack of deposition by the precursor alone, or a window's upper end, is therefore no sign that it's stable. In the other limit, if its carbon can also become graphite with no barrier, which may be too easy, the precursor alone first goes on depositing at 550 °C in rev-vdW-DF2. Only bare C atoms and chains become graphite, so any other fragments can jam the face, and delay that by over 100 K. In rev-vdW-DF2 at 325 °C a dose converts or removes nearly all of the main solid in the one layer within reach, so with a deeper reach it might go on.", "optB88-vdW": 923.0}, {"member": "Ni(CO)4", "note": "None up to 923 K in RPBE. With shared crowding, none. Any metal from the precursor by itself grows at this compound face's rates, though it would soon cover the face, so such growth may be false. The precursor's carbon has no sink in the model's main runs, so any that stays shuts the face, and limits the growth by assumption. A lack of deposition by the precursor alone, or a window's upper end, is therefore no sign that it's stable. In the other limit, if its carbon can also become graphite with no barrier, which may be too easy, the precursor alone first goes on depositing at 275 °C in rev-vdW-DF2. Only bare C atoms and chains become graphite, so any other fragments can jam the face, and delay that by over 100 K. Near or below the simulated amounts of Ni*, DFT's layers rebuild the face or react, so their saturation is unsure, and a real face may go on reacting.", "r²SCAN+rVV10": 773.0}, {"member": "Ni(EtCp)2", "note": "None up to 923 K in rev-vdW-DF2, r²SCAN+rVV10, optB88-vdW and RPBE. With shared crowding, 773 K. The cycles already deposit from 823 K in r²SCAN+rVV10 (solid SiC), and only the favouring of that solid keeps this from counting. How much of it would form wasn't calculated. Any metal from the precursor by itself grows at this compound face's rates, though it would soon cover the face, so such growth may be false. The precursor's carbon has no sink in the model's main runs, so any that stays shuts the face, and limits the growth by assumption. A lack of deposition by the precursor alone, or a window's upper end, is therefore no sign that it's stable. In the other limit, if its carbon can also become graphite with no barrier, which may be too easy, the precursor alone first goes on depositing at 150 °C in rev-vdW-DF2. Only bare C atoms and chains become graphite, so any other fragments can jam the face, and delay that by over 100 K. At 100 °C in optB88-vdW, where no growth is given, Ni starts to deposit within 200 more cycles, though perhaps not as the pure film. A functional was run so long at one temperature at most, so growth may start late at others too. Near or below the simulated amounts of Ni*, DFT's layers rebuild the face or react, so their saturation is unsure, and a real face may go on reacting."}, {"member": "Ni(Me-amd)2", "note": "None up to 923 K in rev-vdW-DF2, r²SCAN+rVV10, optB88-vdW and RPBE. With shared crowding, 673 K. Any metal from the precursor by itself grows at this compound face's rates, though it would soon cover the face, so such growth may be false. As the precursor lands, a ligand already lets go of much of its hold on the metal, so its binding includes that, and its first barriers aren't those of the whole molecule. Whether a search finds such a form is partly chance, and can make similar precursors' binding differ by over 2 eV. The precursor's carbon has no sink in the model's main runs, so any that stays shuts the face, and limits the growth by assumption. A lack of deposition by the precursor alone, or a window's upper end, is therefore no sign that it's stable. In the other limit, if its carbon can also become graphite with no barrier, which may be too easy, the precursor alone first goes on depositing at 325 °C in rev-vdW-DF2. Only bare C atoms and chains become graphite, so any other fragments can jam the face, and delay that by over 100 K. Growth counts as self-limited at 425 °C in rev-vdW-DF2, though it's unlimited at a lower temperature. Only thresholds tell the two apart, so it may still rise in step with the dose. In rev-vdW-DF2 at 400 °C a dose converts or removes nearly all of the main solid in the one layer within reach, so with a deeper reach it might go on. Near or below the simulated amounts of Ni*, DFT's layers rebuild the face or react, so their saturation is unsure, and a real face may go on reacting."}, {"member": "Ni(PF3)4", "note": "None up to 923 K in rev-vdW-DF2, r²SCAN+rVV10, optB88-vdW and RPBE."}, {"member": "Ni(acac)2", "note": "None up to 923 K in rev-vdW-DF2, r²SCAN+rVV10, optB88-vdW and RPBE. The precursor's carbon has no sink in the model's main runs, so any that stays shuts the face, and limits the growth by assumption. A lack of deposition by the precursor alone, or a window's upper end, is therefore no sign that it's stable. In the other limit, if its carbon can also become graphite with no barrier, which may be too easy, the precursor alone still stops up to 650 °C in rev-vdW-DF2. Other residues, or fragments that don't reach bare C, can still shut the face, so that is no sign of stability either. Near or below the simulated amounts of O*, DFT's layers rebuild the face or react, so their saturation is unsure, and a real face may go on reacting."}, {"member": "Ni(dmap)2", "note": "None up to 923 K in rev-vdW-DF2, r²SCAN+rVV10, optB88-vdW and RPBE. The cycles already deposit from 873 K in rev-vdW-DF2 (solid SiO2), 923 K in r²SCAN+rVV10 (solid SiO2) and 848 K in optB88-vdW (solid SiO2), and only the favouring of that solid keeps this from counting. How much of it would form wasn't calculated. Any metal from the precursor by itself grows at this compound face's rates, though it would soon cover the face, so such growth may be false. The precursor's carbon has no sink in the model's main runs, so any that stays shuts the face, and limits the growth by assumption. A lack of deposition by the precursor alone, or a window's upper end, is therefore no sign that it's stable. In the other limit, if its carbon can also become graphite with no barrier, which may be too easy, the precursor alone still stops up to 650 °C in rev-vdW-DF2. Other residues, or fragments that don't reach bare C, can still shut the face, so that is no sign of stability either. Near or below the simulated amounts of O*, DFT's layers rebuild the face or react, so their saturation is unsure, and a real face may go on reacting."}, {"member": "Ni(iPr-amd)2", "note": "None up to 923 K in rev-vdW-DF2, r²SCAN+rVV10, optB88-vdW and RPBE. How much of it would form wasn't calculated. Any metal from the precursor by itself grows at this compound face's rates, though it would soon cover the face, so such growth may be false. As the precursor lands, a ligand already lets go of much of its hold on the metal, so its binding includes that, and its first barriers aren't those of the whole molecule. Whether a search finds such a form is partly chance, and can make similar precursors' binding differ by over 2 eV. The precursor's carbon has no sink in the model's main runs, so any that stays shuts the face, and limits the growth by assumption. A lack of deposition by the precursor alone, or a window's upper end, is therefore no sign that it's stable. Only bare C atoms and chains become graphite, so any other fragments can jam the face, and delay that by over 100 K. "}, {"member": "Ni(iPr-dad)2", "note": "None up to 923 K in r²SCAN+rVV10, optB88-vdW and RPBE. With shared crowding, none. How much of it would form wasn't calculated. Any metal from the precursor by itself grows at this compound face's rates, though it would soon cover the face, so such growth may be false. The precursor's carbon has no sink in the model's main runs, so any that stays shuts the face, and limits the growth by assumption. A lack of deposition by the precursor alone, or a window's upper end, is therefore no sign that it's stable. In the other limit, if its carbon can also become graphite with no barrier, which may be too easy, the precursor alone first goes on depositing at 400 °C in rev-vdW-DF2. Only bare C atoms and chains become graphite, so any other fragments can jam the face, and delay that by over 100 K. ", "rev-vdW-DF2": 898.0}, {"member": "Ni(tmeda)Cl2", "note": "None up to 923 K in RPBE. With shared crowding, 723 K. Any metal from the precursor by itself grows at this compound face's rates, though it would soon cover the face, so such growth may be false. The precursor's carbon has no sink in the model's main runs, so any that stays shuts the face, and limits the growth by assumption. A lack of deposition by the precursor alone, or a window's upper end, is therefore no sign that it's stable. In the other limit, if its carbon can also become graphite with no barrier, which may be too easy, the precursor alone first goes on depositing at 575 °C in rev-vdW-DF2. Only bare C atoms and chains become graphite, so any other fragments can jam the face, and delay that by over 100 K. Each functional takes free Ni(tmeda)Cl2 at its own lowest spin, with 0 unpaired electrons in rev-vdW-DF2, but 2 in r²SCAN+rVV10 and 2 in RPBE. On the face they all began from rev-vdW-DF2's spin, so one that favours another may bind it too weakly, by up to several tenths of an eV. Near or below the simulated amounts of Ni* and Cl*, DFT's layers rebuild the face or react, so their saturation is unsure, and a real face may go on reacting.", "rev-vdW-DF2": 748.0, "r²SCAN+rVV10": 798.0, "optB88-vdW": 723.0}, {"member": "NiCl2", "note": "None up to 923 K in RPBE. With shared crowding, none. For this halide the functionals may err downhill. rev-vdW-DF2's enthalpy of NiCl2(g) → Ni(s) + Cl2(g) at 25 °C is 0.29 eV, 63% under CCSD(T)'s 0.78 (which uses the metal's measured sublimation), and optB88-vdW's is near it. So their growth, above all by the precursor alone, may be false or begin too cold. Any metal from the precursor by itself grows at this compound face's rates, though it would soon cover the face, so such growth may be false. In rev-vdW-DF2 NiCl2's dose is over 10,000 times its vapour pressure at 50 to 275 °C, so it would probably just condense there. The model doesn't let it, so any growth there may be false. Growth counts as self-limited at 450 °C in optB88-vdW, though it's unlimited at a lower temperature. Only thresholds tell the two apart, so it may still rise in step with the dose. At 575 °C in r²SCAN+rVV10; 550 °C in optB88-vdW the cycles don't settle, but swing, and their mean is given. Such swings need the model's uniform layer, and may not be real. Near or below the simulated amounts of Ni* and Cl*, DFT's layers rebuild the face or react, so their saturation is unsure, and a real face may go on reacting.", "rev-vdW-DF2": 898.0, "r²SCAN+rVV10": 848.0, "optB88-vdW": 823.0}, {"member": "NiCp(NO)", "note": "None up to 923 K in rev-vdW-DF2, r²SCAN+rVV10, optB88-vdW and RPBE. The cycles already deposit from 898 K in r²SCAN+rVV10 (solid C) and 923 K in optB88-vdW (solid SiO2), and only the favouring of that solid keeps this from counting. How much of it would form wasn't calculated. Any metal from the precursor by itself grows at this compound face's rates, though it would soon cover the face, so such growth may be false. The precursor's carbon has no sink in the model's main runs, so any that stays shuts the face, and limits the growth by assumption. A lack of deposition by the precursor alone, or a window's upper end, is therefore no sign that it's stable. In the other limit, if its carbon can also become graphite with no barrier, which may be too easy, the precursor alone still stops up to 650 °C in rev-vdW-DF2. Other residues, or fragments that don't reach bare C, can still shut the face, so that is no sign of stability either. At 325 °C in optB88-vdW the cycles don't settle, but swing, and their mean is given. Such swings need the model's uniform layer, and may not be real. Near or below the simulated amounts of N* and O*, DFT's layers rebuild the face or react, so their saturation is unsure, and a real face may go on reacting."}, {"member": "NiCp2", "note": "None up to 923 K in rev-vdW-DF2, r²SCAN+rVV10, optB88-vdW and RPBE. How much of it would form wasn't calculated. Any metal from the precursor by itself grows at this compound face's rates, though it would soon cover the face, so such growth may be false. The precursor's carbon has no sink in the model's main runs, so any that stays shuts the face, and limits the growth by assumption. A lack of deposition by the precursor alone, or a window's upper end, is therefore no sign that it's stable. In the other limit, if its carbon can also become graphite with no barrier, which may be too easy, the precursor alone first goes on depositing at 625 °C in rev-vdW-DF2. Only bare C atoms and chains become graphite, so any other fragments can jam the face, and delay that by over 100 K. "}]}, {"quantity": "the lowest temperature at which the precursor by itself goes on depositing its metal, or a carbide, nitride, oxide or phosphide of it, in K", "methods_and_checks": ["Our own mean-field simulations of thermal ALD on one face of the film, every 25 °C from 50 to 650 °C, with rate constants from plane-wave DFT: rev-vdW-DF2's structures and vibrations, and each functional's single points. Doses are 10 Pa of the precursor for 2 s and 100 Pa of each co-reactant for 10 s. optB88-vdW is close kin to rev-vdW-DF2, and RPBE has no dispersion, which can give a molecule a false barrier to landing. The model has only the film's own surface and buries free carbon only where a quantity says so, so it can miss the decomposition that ends a real window. It assumes that by-products never return, so that an uphill cycle can run, that a dose of Si or B limits itself, and that just one layer of a compound film can react in a cycle, and mixes freely. It also assumes that H and a co-reactant's own species don't crowd the precursor's, though in DFT's layers they do. Many windows rest on that, so a note gives rev-vdW-DF2's value with shared crowding where it differs. Each cycle has its own list of steps, whose choice can change a carbon-bearing precursor's growth hundreds of times, and decide whether there is any. A full layer can jam, since a step's products need their whole size in it, which can give a false lack of growth. Growth can be very sensitive to those sizes: making one residue 7% smaller cut one cycle's a hundredfold, and giving fragments that differ only in H their own sizes, in place of one, moved some onsets by over 200 K, in several functionals alike. Growth counts as the film's where it's near its composition, the precursor doesn't go on depositing with its residues, and no one foreign solid stays favoured, with over one atom a nm² of its foreign elements on the face, through all the doses (in unlimited growth, the precursor's) of the last cycle, or of most of the last ones where they swing. One usually is after some dose, so a real film may be impure. Growth doesn't count as self-limited where a longer dose of the precursor, or of a co-reactant with Al or Zn, was found to raise the deposit steeply, to several layers. All four functionals put every checked deposition from a halide, a carbonyl or RuO4 too far uphill, by about half of its enthalpy's mean size, so a lack of growth, or etching, may be false even where they agree. This model missed our pass mark against published processes (70% of each outcome right, and temperatures within 50 K, better than guessing their median and 75% in order). So did an earlier version, whose cases guided its changes. It ran at its own doses, on flat faces, and is fitted to no case, but wasn't built blind to any. Growth counted, self-limited or not, at any temperature that the paper tried, unless one foreign solid stayed favoured. The figures are rev-vdW-DF2's. Its new cases are too few for a pass. Of 6 processes that grew the metal, it grew it in 3, but all of those are just old cases with one more dose. In 6 that grew an oxide or a nitride, it grew no metal, but nothing else either. For 7 precursors, its temperatures of decomposition were a mean 219 K from the published ones (42% of the absolute temperature; +162 K with its sign), or 120 K (23%; +40 K) if their carbon can become graphite, against 85 K for guessing their median. Many of the published ones are only upper bounds, and one is disputed. On the old cases, which are no test of the changes, it grew the metal in 19 of the 24 that did (RPBE in 4, and rev-vdW-DF2 in 2 if every adsorbate crowds every other), and wrongly in 3 of the 11 that didn't. It was off by 78 K (16%; +58 K) in 18 lowest reported temperatures of growth, against 47 K for guessing, and by 267 K (50%; +255 K) in 8 of decomposition, or 126 K (24%; +37 K) with graphite, against 86 K. Temperatures outside 50 to 650 °C count as those ends, and without graphite 9 of the 15 precursors didn't decompose below 650 °C. Most of the processes that grew the metal burn the ligands of Ru, Rh or Ir, and none confirms the model's growth from a chloride, or of a silicide or an aluminide. The model also missed our pass mark on published processes for Co, Cu, Ni, Pt, W and four nitrides, with no silicide or aluminide among them. They were listed beforehand, but the model was then changed after runs on closely related cycles, and a few weren't calculated. In rev-vdW-DF2 it grew the metal in 13 of 15 that did (7 if every adsorbate crowds every other, and 4 in RPBE), though two of those were only a Cu precursor's own decomposition. The count stayed at 13 until more of nitrogen's steps were added, which made it 14, but that came after these results had been seen, so the gain is no test. It grew the metal in just 2 of 12 more that had been set aside as poorer tests. It grew a conducting nitride in 2 of 10 that did, and only from 450 °C. Of 28 that gave an oxide, another nitride or nothing, it wrongly grew the conductor in 11 (4 with that crowding), and nothing in 14. With O₂ or O₃ as the only co-reactant, all 12 processes of Co, Cu, Ni and W really gave oxides, but it gave the metal in 7. It was off by a mean 122 K (23% of the absolute temperature; +89 K with its sign) in 11 lowest reported temperatures of growth, most of all on the nitrides, against 79 K for guessing their median. In 11 temperatures of decomposition, many only bounds and none on Cu or Ni, it was off by 264 K (51%; +264 K), or 135 K (26%; +84 K) with graphite, against 66 K. Those figures count as 650 °C the 2 that didn't grow below that, and the 7 that didn't decompose (1 with graphite)."], "members": [{"member": "Ni(CH2CHCH2)2", "note": "Any metal from the precursor by itself grows at this compound face's rates, though it would soon cover the face, so such growth may be false. The precursor's carbon has no sink in the model's main runs, so any that stays shuts the face, and limits the growth by assumption. A lack of deposition by the precursor alone, or a window's upper end, is therefore no sign that it's stable. In the other limit, if its carbon can also become graphite with no barrier, which may be too easy, the precursor alone first goes on depositing at 250 °C in rev-vdW-DF2. Only bare C atoms and chains become graphite, so any other fragments can jam the face, and delay that by over 100 K. Near or below the simulated amounts of Ni* and CH2CHCH2*, DFT's layers rebuild the face or react, so their saturation is unsure, and a real face may go on reacting.", "rev-vdW-DF2": 523.0, "r²SCAN+rVV10": 523.0, "optB88-vdW": 523.0, "RPBE": 498.0}, {"member": "Ni(CH2CHCH2)Cp", "note": "No temperature can be given in RPBE. With shared crowding, 823 K. Any metal from the precursor by itself grows at this compound face's rates, though it would soon cover the face, so such growth may be false. The precursor's carbon has no sink in the model's main runs, so any that stays shuts the face, and limits the growth by assumption. A lack of deposition by the precursor alone, or a window's upper end, is therefore no sign that it's stable. In the other limit, if its carbon can also become graphite with no barrier, which may be too easy, the precursor alone first goes on depositing at 550 °C in rev-vdW-DF2. Only bare C atoms and chains become graphite, so any other fragments can jam the face, and delay that by over 100 K.", "rev-vdW-DF2": 873.0, "r²SCAN+rVV10": 898.0, "optB88-vdW": 873.0}, {"member": "Ni(CO)4", "note": "No temperature can be given in RPBE. With shared crowding, none. Any metal from the precursor by itself grows at this compound face's rates, though it would soon cover the face, so such growth may be false. The precursor's carbon has no sink in the model's main runs, so any that stays shuts the face, and limits the growth by assumption. A lack of deposition by the precursor alone, or a window's upper end, is therefore no sign that it's stable. In the other limit, if its carbon can also become graphite with no barrier, which may be too easy, the precursor alone first goes on depositing at 275 °C in rev-vdW-DF2. Only bare C atoms and chains become graphite, so any other fragments can jam the face, and delay that by over 100 K. Near or below the simulated amounts of Ni*, DFT's layers rebuild the face or react, so their saturation is unsure, and a real face may go on reacting.", "optB88-vdW": 498.0}, {"member": "Ni(EtCp)2", "note": "No temperature can be given in RPBE. With shared crowding, none. Any metal from the precursor by itself grows at this compound face's rates, though it would soon cover the face, so such growth may be false. The precursor's carbon has no sink in the model's main runs, so any that stays shuts the face, and limits the growth by assumption. A lack of deposition by the precursor alone, or a window's upper end, is therefore no sign that it's stable. In the other limit, if its carbon can also become graphite with no barrier, which may be too easy, the precursor alone first goes on depositing at 150 °C in rev-vdW-DF2. Only bare C atoms and chains become graphite, so any other fragments can jam the face, and delay that by over 100 K. Near or below the simulated amounts of Ni*, DFT's layers rebuild the face or react, so their saturation is unsure, and a real face may go on reacting.", "rev-vdW-DF2": 423.0, "optB88-vdW": 398.0}, {"member": "Ni(Me-amd)2", "note": "With shared crowding, 748 K. Any metal from the precursor by itself grows at this compound face's rates, though it would soon cover the face, so such growth may be false. As the precursor lands, a ligand already lets go of much of its hold on the metal, so its binding includes that, and its first barriers aren't those of the whole molecule. Whether a search finds such a form is partly chance, and can make similar precursors' binding differ by over 2 eV. The precursor's carbon has no sink in the model's main runs, so any that stays shuts the face, and limits the growth by assumption. A lack of deposition by the precursor alone, or a window's upper end, is therefore no sign that it's stable. In the other limit, if its carbon can also become graphite with no barrier, which may be too easy, the precursor alone first goes on depositing at 325 °C in rev-vdW-DF2. Only bare C atoms and chains become graphite, so any other fragments can jam the face, and delay that by over 100 K. Near or below the simulated amounts of Ni*, DFT's layers rebuild the face or react, so their saturation is unsure, and a real face may go on reacting.", "RPBE": 673.0}, {"member": "Ni(PF3)4", "note": "None up to 923 K in rev-vdW-DF2, r²SCAN+rVV10, optB88-vdW and RPBE."}, {"member": "Ni(acac)2", "note": "No temperature can be given in rev-vdW-DF2, r²SCAN+rVV10, optB88-vdW and RPBE. The precursor's carbon has no sink in the model's main runs, so any that stays shuts the face, and limits the growth by assumption. A lack of deposition by the precursor alone, or a window's upper end, is therefore no sign that it's stable. In the other limit, if its carbon can also become graphite with no barrier, which may be too easy, the precursor alone still stops up to 650 °C in rev-vdW-DF2. Other residues, or fragments that don't reach bare C, can still shut the face, so that is no sign of stability either. Near or below the simulated amounts of O*, DFT's layers rebuild the face or react, so their saturation is unsure, and a real face may go on reacting."}, {"member": "Ni(dmap)2", "note": "No temperature can be given in RPBE. With shared crowding, none. Any metal from the precursor by itself grows at this compound face's rates, though it would soon cover the face, so such growth may be false. The precursor's carbon has no sink in the model's main runs, so any that stays shuts the face, and limits the growth by assumption. A lack of deposition by the precursor alone, or a window's upper end, is therefore no sign that it's stable. In the other limit, if its carbon can also become graphite with no barrier, which may be too easy, the precursor alone still stops up to 650 °C in rev-vdW-DF2. Other residues, or fragments that don't reach bare C, can still shut the face, so that is no sign of stability either. Near or below the simulated amounts of O*, DFT's layers rebuild the face or react, so their saturation is unsure, and a real face may go on reacting.", "rev-vdW-DF2": 823.0, "r²SCAN+rVV10": 898.0, "optB88-vdW": 848.0}, {"member": "Ni(iPr-amd)2", "note": "No temperature can be given in RPBE. With shared crowding, 773 K. Any metal from the precursor by itself grows at this compound face's rates, though it would soon cover the face, so such growth may be false. As the precursor lands, a ligand already lets go of much of its hold on the metal, so its binding includes that, and its first barriers aren't those of the whole molecule. Whether a search finds such a form is partly chance, and can make similar precursors' binding differ by over 2 eV. The precursor's carbon has no sink in the model's main runs, so any that stays shuts the face, and limits the growth by assumption. A lack of deposition by the precursor alone, or a window's upper end, is therefore no sign that it's stable. Only bare C atoms and chains become graphite, so any other fragments can jam the face, and delay that by over 100 K.", "r²SCAN+rVV10": 673.0}, {"member": "Ni(iPr-dad)2", "note": "No temperature can be given in RPBE. With shared crowding, 723 K. Any metal from the precursor by itself grows at this compound face's rates, though it would soon cover the face, so such growth may be false. The precursor's carbon has no sink in the model's main runs, so any that stays shuts the face, and limits the growth by assumption. A lack of deposition by the precursor alone, or a window's upper end, is therefore no sign that it's stable. In the other limit, if its carbon can also become graphite with no barrier, which may be too easy, the precursor alone first goes on depositing at 400 °C in rev-vdW-DF2. Only bare C atoms and chains become graphite, so any other fragments can jam the face, and delay that by over 100 K.", "rev-vdW-DF2": 673.0, "r²SCAN+rVV10": 698.0, "optB88-vdW": 673.0}, {"member": "Ni(tmeda)Cl2", "note": "With shared crowding, 898 K. Any metal from the precursor by itself grows at this compound face's rates, though it would soon cover the face, so such growth may be false. The precursor's carbon has no sink in the model's main runs, so any that stays shuts the face, and limits the growth by assumption. A lack of deposition by the precursor alone, or a window's upper end, is therefore no sign that it's stable. In the other limit, if its carbon can also become graphite with no barrier, which may be too easy, the precursor alone first goes on depositing at 575 °C in rev-vdW-DF2. Only bare C atoms and chains become graphite, so any other fragments can jam the face, and delay that by over 100 K. Each functional takes free Ni(tmeda)Cl2 at its own lowest spin, with 0 unpaired electrons in rev-vdW-DF2, but 2 in r²SCAN+rVV10 and 2 in RPBE. On the face they all began from rev-vdW-DF2's spin, so one that favours another may bind it too weakly, by up to several tenths of an eV. Near or below the simulated amounts of Ni* and Cl*, DFT's layers rebuild the face or react, so their saturation is unsure, and a real face may go on reacting.", "rev-vdW-DF2": 848.0, "r²SCAN+rVV10": 848.0, "optB88-vdW": 848.0, "RPBE": 723.0}, {"member": "NiCl2", "note": "For this halide the functionals may err downhill. rev-vdW-DF2's enthalpy of NiCl2(g) → Ni(s) + Cl2(g) at 25 °C is 0.29 eV, 63% under CCSD(T)'s 0.78 (which uses the metal's measured sublimation), and optB88-vdW's is near it. So their growth, above all by the precursor alone, may be false or begin too cold. Any metal from the precursor by itself grows at this compound face's rates, though it would soon cover the face, so such growth may be false. In rev-vdW-DF2 NiCl2's dose is over 10,000 times its vapour pressure at 50 to 275 °C, so it would probably just condense there. The model doesn't let it, so any growth there may be false. Near or below the simulated amounts of Ni* and Cl*, DFT's layers rebuild the face or react, so their saturation is unsure, and a real face may go on reacting.", "r²SCAN+rVV10": 923.0, "RPBE": 898.0}, {"member": "NiCp(NO)", "note": "No temperature can be given in r²SCAN+rVV10, optB88-vdW and RPBE. Any metal from the precursor by itself grows at this compound face's rates, though it would soon cover the face, so such growth may be false. The precursor's carbon has no sink in the model's main runs, so any that stays shuts the face, and limits the growth by assumption. A lack of deposition by the precursor alone, or a window's upper end, is therefore no sign that it's stable. In the other limit, if its carbon can also become graphite with no barrier, which may be too easy, the precursor alone still stops up to 650 °C in rev-vdW-DF2. Other residues, or fragments that don't reach bare C, can still shut the face, so that is no sign of stability either. Near or below the simulated amounts of N* and O*, DFT's layers rebuild the face or react, so their saturation is unsure, and a real face may go on reacting.", "rev-vdW-DF2": 923.0}, {"member": "NiCp2", "note": "No temperature can be given in r²SCAN+rVV10 and RPBE. Any metal from the precursor by itself grows at this compound face's rates, though it would soon cover the face, so such growth may be false. The precursor's carbon has no sink in the model's main runs, so any that stays shuts the face, and limits the growth by assumption. A lack of deposition by the precursor alone, or a window's upper end, is therefore no sign that it's stable. In the other limit, if its carbon can also become graphite with no barrier, which may be too easy, the precursor alone first goes on depositing at 625 °C in rev-vdW-DF2. Only bare C atoms and chains become graphite, so any other fragments can jam the face, and delay that by over 100 K.", "rev-vdW-DF2": 923.0, "optB88-vdW": 898.0}]}, {"quantity": "the lowest temperature at which one dose of the precursor by itself leaves a C atom a nm² in broken ligands, in K", "methods_and_checks": ["Our own mean-field simulations of thermal ALD on one face of the film, every 25 °C from 50 to 650 °C, with rate constants from plane-wave DFT: rev-vdW-DF2's structures and vibrations, and each functional's single points. Doses are 10 Pa of the precursor for 2 s and 100 Pa of each co-reactant for 10 s. optB88-vdW is close kin to rev-vdW-DF2, and RPBE has no dispersion, which can give a molecule a false barrier to landing. The model has only the film's own surface and buries free carbon only where a quantity says so, so it can miss the decomposition that ends a real window. It assumes that by-products never return, so that an uphill cycle can run, that a dose of Si or B limits itself, and that just one layer of a compound film can react in a cycle, and mixes freely. It also assumes that H and a co-reactant's own species don't crowd the precursor's, though in DFT's layers they do. Many windows rest on that, so a note gives rev-vdW-DF2's value with shared crowding where it differs. Each cycle has its own list of steps, whose choice can change a carbon-bearing precursor's growth hundreds of times, and decide whether there is any. A full layer can jam, since a step's products need their whole size in it, which can give a false lack of growth. Growth can be very sensitive to those sizes: making one residue 7% smaller cut one cycle's a hundredfold, and giving fragments that differ only in H their own sizes, in place of one, moved some onsets by over 200 K, in several functionals alike. Growth counts as the film's where it's near its composition, the precursor doesn't go on depositing with its residues, and no one foreign solid stays favoured, with over one atom a nm² of its foreign elements on the face, through all the doses (in unlimited growth, the precursor's) of the last cycle, or of most of the last ones where they swing. One usually is after some dose, so a real film may be impure. Growth doesn't count as self-limited where a longer dose of the precursor, or of a co-reactant with Al or Zn, was found to raise the deposit steeply, to several layers. All four functionals put every checked deposition from a halide, a carbonyl or RuO4 too far uphill, by about half of its enthalpy's mean size, so a lack of growth, or etching, may be false even where they agree. This model missed our pass mark against published processes (70% of each outcome right, and temperatures within 50 K, better than guessing their median and 75% in order). So did an earlier version, whose cases guided its changes. It ran at its own doses, on flat faces, and is fitted to no case, but wasn't built blind to any. Growth counted, self-limited or not, at any temperature that the paper tried, unless one foreign solid stayed favoured. The figures are rev-vdW-DF2's. Its new cases are too few for a pass. Of 6 processes that grew the metal, it grew it in 3, but all of those are just old cases with one more dose. In 6 that grew an oxide or a nitride, it grew no metal, but nothing else either. For 7 precursors, its temperatures of decomposition were a mean 219 K from the published ones (42% of the absolute temperature; +162 K with its sign), or 120 K (23%; +40 K) if their carbon can become graphite, against 85 K for guessing their median. Many of the published ones are only upper bounds, and one is disputed. On the old cases, which are no test of the changes, it grew the metal in 19 of the 24 that did (RPBE in 4, and rev-vdW-DF2 in 2 if every adsorbate crowds every other), and wrongly in 3 of the 11 that didn't. It was off by 78 K (16%; +58 K) in 18 lowest reported temperatures of growth, against 47 K for guessing, and by 267 K (50%; +255 K) in 8 of decomposition, or 126 K (24%; +37 K) with graphite, against 86 K. Temperatures outside 50 to 650 °C count as those ends, and without graphite 9 of the 15 precursors didn't decompose below 650 °C. Most of the processes that grew the metal burn the ligands of Ru, Rh or Ir, and none confirms the model's growth from a chloride, or of a silicide or an aluminide. The model also missed our pass mark on published processes for Co, Cu, Ni, Pt, W and four nitrides, with no silicide or aluminide among them. They were listed beforehand, but the model was then changed after runs on closely related cycles, and a few weren't calculated. In rev-vdW-DF2 it grew the metal in 13 of 15 that did (7 if every adsorbate crowds every other, and 4 in RPBE), though two of those were only a Cu precursor's own decomposition. The count stayed at 13 until more of nitrogen's steps were added, which made it 14, but that came after these results had been seen, so the gain is no test. It grew the metal in just 2 of 12 more that had been set aside as poorer tests. It grew a conducting nitride in 2 of 10 that did, and only from 450 °C. Of 28 that gave an oxide, another nitride or nothing, it wrongly grew the conductor in 11 (4 with that crowding), and nothing in 14. With O₂ or O₃ as the only co-reactant, all 12 processes of Co, Cu, Ni and W really gave oxides, but it gave the metal in 7. It was off by a mean 122 K (23% of the absolute temperature; +89 K with its sign) in 11 lowest reported temperatures of growth, most of all on the nitrides, against 79 K for guessing their median. In 11 temperatures of decomposition, many only bounds and none on Cu or Ni, it was off by 264 K (51%; +264 K), or 135 K (26%; +84 K) with graphite, against 66 K. Those figures count as 650 °C the 2 that didn't grow below that, and the 7 that didn't decompose (1 with graphite)."], "members": [{"member": "Ni(CH2CHCH2)2", "note": "Perhaps lower in rev-vdW-DF2, r²SCAN+rVV10, optB88-vdW and RPBE. With shared crowding, 473 K. Any metal from the precursor by itself grows at this compound face's rates, though it would soon cover the face, so such growth may be false. The precursor's carbon has no sink in the model's main runs, so any that stays shuts the face, and limits the growth by assumption. A lack of deposition by the precursor alone, or a window's upper end, is therefore no sign that it's stable. In the other limit, if its carbon can also become graphite with no barrier, which may be too easy, the precursor alone first goes on depositing at 250 °C in rev-vdW-DF2. Only bare C atoms and chains become graphite, so any other fragments can jam the face, and delay that by over 100 K. Near or below the simulated amounts of Ni* and CH2CHCH2*, DFT's layers rebuild the face or react, so their saturation is unsure, and a real face may go on reacting.", "rev-vdW-DF2": 323.0, "r²SCAN+rVV10": 323.0, "optB88-vdW": 323.0, "RPBE": 323.0}, {"member": "Ni(CH2CHCH2)Cp", "note": "Perhaps lower in rev-vdW-DF2, r²SCAN+rVV10, optB88-vdW and RPBE. With shared crowding, 448 K. Any metal from the precursor by itself grows at this compound face's rates, though it would soon cover the face, so such growth may be false. The precursor's carbon has no sink in the model's main runs, so any that stays shuts the face, and limits the growth by assumption. A lack of deposition by the precursor alone, or a window's upper end, is therefore no sign that it's stable. In the other limit, if its carbon can also become graphite with no barrier, which may be too easy, the precursor alone first goes on depositing at 550 °C in rev-vdW-DF2. Only bare C atoms and chains become graphite, so any other fragments can jam the face, and delay that by over 100 K.", "rev-vdW-DF2": 323.0, "r²SCAN+rVV10": 323.0, "optB88-vdW": 323.0, "RPBE": 323.0}, {"member": "Ni(CO)4", "note": "None up to 923 K in rev-vdW-DF2, r²SCAN+rVV10, optB88-vdW and RPBE. Any metal from the precursor by itself grows at this compound face's rates, though it would soon cover the face, so such growth may be false. The precursor's carbon has no sink in the model's main runs, so any that stays shuts the face, and limits the growth by assumption. A lack of deposition by the precursor alone, or a window's upper end, is therefore no sign that it's stable. In the other limit, if its carbon can also become graphite with no barrier, which may be too easy, the precursor alone first goes on depositing at 275 °C in rev-vdW-DF2. Only bare C atoms and chains become graphite, so any other fragments can jam the face, and delay that by over 100 K. Near or below the simulated amounts of Ni*, DFT's layers rebuild the face or react, so their saturation is unsure, and a real face may go on reacting."}, {"member": "Ni(EtCp)2", "note": "None up to 923 K in RPBE. Perhaps lower in rev-vdW-DF2, r²SCAN+rVV10 and optB88-vdW. Any metal from the precursor by itself grows at this compound face's rates, though it would soon cover the face, so such growth may be false. The precursor's carbon has no sink in the model's main runs, so any that stays shuts the face, and limits the growth by assumption. A lack of deposition by the precursor alone, or a window's upper end, is therefore no sign that it's stable. In the other limit, if its carbon can also become graphite with no barrier, which may be too easy, the precursor alone first goes on depositing at 150 °C in rev-vdW-DF2. Only bare C atoms and chains become graphite, so any other fragments can jam the face, and delay that by over 100 K. Near or below the simulated amounts of Ni*, DFT's layers rebuild the face or react, so their saturation is unsure, and a real face may go on reacting.", "rev-vdW-DF2": 323.0, "r²SCAN+rVV10": 323.0, "optB88-vdW": 323.0}, {"member": "Ni(Me-amd)2", "note": "Perhaps lower in rev-vdW-DF2, r²SCAN+rVV10, optB88-vdW and RPBE. With shared crowding, 398 K. Any metal from the precursor by itself grows at this compound face's rates, though it would soon cover the face, so such growth may be false. As the precursor lands, a ligand already lets go of much of its hold on the metal, so its binding includes that, and its first barriers aren't those of the whole molecule. Whether a search finds such a form is partly chance, and can make similar precursors' binding differ by over 2 eV. The precursor's carbon has no sink in the model's main runs, so any that stays shuts the face, and limits the growth by assumption. A lack of deposition by the precursor alone, or a window's upper end, is therefore no sign that it's stable. In the other limit, if its carbon can also become graphite with no barrier, which may be too easy, the precursor alone first goes on depositing at 325 °C in rev-vdW-DF2. Only bare C atoms and chains become graphite, so any other fragments can jam the face, and delay that by over 100 K. Near or below the simulated amounts of Ni*, DFT's layers rebuild the face or react, so their saturation is unsure, and a real face may go on reacting.", "rev-vdW-DF2": 323.0, "r²SCAN+rVV10": 323.0, "optB88-vdW": 323.0, "RPBE": 323.0}, {"member": "Ni(acac)2", "note": "None up to 923 K in RPBE. Perhaps lower in rev-vdW-DF2, r²SCAN+rVV10 and optB88-vdW. The precursor's carbon has no sink in the model's main runs, so any that stays shuts the face, and limits the growth by assumption. A lack of deposition by the precursor alone, or a window's upper end, is therefore no sign that it's stable. In the other limit, if its carbon can also become graphite with no barrier, which may be too easy, the precursor alone still stops up to 650 °C in rev-vdW-DF2. Other residues, or fragments that don't reach bare C, can still shut the face, so that is no sign of stability either. Near or below the simulated amounts of O*, DFT's layers rebuild the face or react, so their saturation is unsure, and a real face may go on reacting.", "rev-vdW-DF2": 323.0, "r²SCAN+rVV10": 323.0, "optB88-vdW": 323.0}, {"member": "Ni(dmap)2", "note": "None up to 923 K in RPBE. Perhaps lower in rev-vdW-DF2, r²SCAN+rVV10 and optB88-vdW. With shared crowding, 473 K. Any metal from the precursor by itself grows at this compound face's rates, though it would soon cover the face, so such growth may be false. The precursor's carbon has no sink in the model's main runs, so any that stays shuts the face, and limits the growth by assumption. A lack of deposition by the precursor alone, or a window's upper end, is therefore no sign that it's stable. In the other limit, if its carbon can also become graphite with no barrier, which may be too easy, the precursor alone still stops up to 650 °C in rev-vdW-DF2. Other residues, or fragments that don't reach bare C, can still shut the face, so that is no sign of stability either. Near or below the simulated amounts of O*, DFT's layers rebuild the face or react, so their saturation is unsure, and a real face may go on reacting.", "rev-vdW-DF2": 323.0, "r²SCAN+rVV10": 323.0, "optB88-vdW": 323.0}, {"member": "Ni(iPr-amd)2", "note": "None up to 923 K in RPBE. Any metal from the precursor by itself grows at this compound face's rates, though it would soon cover the face, so such growth may be false. As the precursor lands, a ligand already lets go of much of its hold on the metal, so its binding includes that, and its first barriers aren't those of the whole molecule. Whether a search finds such a form is partly chance, and can make similar precursors' binding differ by over 2 eV. The precursor's carbon has no sink in the model's main runs, so any that stays shuts the face, and limits the growth by assumption. A lack of deposition by the precursor alone, or a window's upper end, is therefore no sign that it's stable. Only bare C atoms and chains become graphite, so any other fragments can jam the face, and delay that by over 100 K."}, {"member": "Ni(iPr-dad)2", "note": "None up to 923 K in RPBE. With shared crowding, 448 K. Any metal from the precursor by itself grows at this compound face's rates, though it would soon cover the face, so such growth may be false. The precursor's carbon has no sink in the model's main runs, so any that stays shuts the face, and limits the growth by assumption. A lack of deposition by the precursor alone, or a window's upper end, is therefore no sign that it's stable. In the other limit, if its carbon can also become graphite with no barrier, which may be too easy, the precursor alone first goes on depositing at 400 °C in rev-vdW-DF2. Only bare C atoms and chains become graphite, so any other fragments can jam the face, and delay that by over 100 K.", "rev-vdW-DF2": 373.0, "r²SCAN+rVV10": 373.0, "optB88-vdW": 398.0}, {"member": "Ni(tmeda)Cl2", "note": "None up to 923 K in rev-vdW-DF2, r²SCAN+rVV10 and optB88-vdW. Any metal from the precursor by itself grows at this compound face's rates, though it would soon cover the face, so such growth may be false. The precursor's carbon has no sink in the model's main runs, so any that stays shuts the face, and limits the growth by assumption. A lack of deposition by the precursor alone, or a window's upper end, is therefore no sign that it's stable. In the other limit, if its carbon can also become graphite with no barrier, which may be too easy, the precursor alone first goes on depositing at 575 °C in rev-vdW-DF2. Only bare C atoms and chains become graphite, so any other fragments can jam the face, and delay that by over 100 K. Each functional takes free Ni(tmeda)Cl2 at its own lowest spin, with 0 unpaired electrons in rev-vdW-DF2, but 2 in r²SCAN+rVV10 and 2 in RPBE. On the face they all began from rev-vdW-DF2's spin, so one that favours another may bind it too weakly, by up to several tenths of an eV. Near or below the simulated amounts of Ni* and Cl*, DFT's layers rebuild the face or react, so their saturation is unsure, and a real face may go on reacting.", "RPBE": 923.0}, {"member": "NiCp(NO)", "note": "Perhaps lower in rev-vdW-DF2, r²SCAN+rVV10 and optB88-vdW. With shared crowding, 498 K. Any metal from the precursor by itself grows at this compound face's rates, though it would soon cover the face, so such growth may be false. The precursor's carbon has no sink in the model's main runs, so any that stays shuts the face, and limits the growth by assumption. A lack of deposition by the precursor alone, or a window's upper end, is therefore no sign that it's stable. In the other limit, if its carbon can also become graphite with no barrier, which may be too easy, the precursor alone still stops up to 650 °C in rev-vdW-DF2. Other residues, or fragments that don't reach bare C, can still shut the face, so that is no sign of stability either. Near or below the simulated amounts of N* and O*, DFT's layers rebuild the face or react, so their saturation is unsure, and a real face may go on reacting.", "rev-vdW-DF2": 323.0, "r²SCAN+rVV10": 323.0, "optB88-vdW": 323.0}, {"member": "NiCp2", "note": "None up to 923 K in RPBE. Perhaps lower in rev-vdW-DF2 and optB88-vdW. With shared crowding, 473 K. Any metal from the precursor by itself grows at this compound face's rates, though it would soon cover the face, so such growth may be false. The precursor's carbon has no sink in the model's main runs, so any that stays shuts the face, and limits the growth by assumption. A lack of deposition by the precursor alone, or a window's upper end, is therefore no sign that it's stable. In the other limit, if its carbon can also become graphite with no barrier, which may be too easy, the precursor alone first goes on depositing at 625 °C in rev-vdW-DF2. Only bare C atoms and chains become graphite, so any other fragments can jam the face, and delay that by over 100 K.", "rev-vdW-DF2": 323.0, "r²SCAN+rVV10": 348.0, "optB88-vdW": 323.0}]}, {"quantity": "the lowest temperature at which the precursor by itself goes on depositing if its carbon can also become graphite with no barrier, in K", "methods_and_checks": ["Our own mean-field simulations of thermal ALD on one face of the film, every 25 °C from 50 to 650 °C, with rate constants from plane-wave DFT: rev-vdW-DF2's structures and vibrations, and each functional's single points. Doses are 10 Pa of the precursor for 2 s and 100 Pa of each co-reactant for 10 s. optB88-vdW is close kin to rev-vdW-DF2, and RPBE has no dispersion, which can give a molecule a false barrier to landing. The model has only the film's own surface and buries free carbon only where a quantity says so, so it can miss the decomposition that ends a real window. It assumes that by-products never return, so that an uphill cycle can run, that a dose of Si or B limits itself, and that just one layer of a compound film can react in a cycle, and mixes freely. It also assumes that H and a co-reactant's own species don't crowd the precursor's, though in DFT's layers they do. Many windows rest on that, so a note gives rev-vdW-DF2's value with shared crowding where it differs. Each cycle has its own list of steps, whose choice can change a carbon-bearing precursor's growth hundreds of times, and decide whether there is any. A full layer can jam, since a step's products need their whole size in it, which can give a false lack of growth. Growth can be very sensitive to those sizes: making one residue 7% smaller cut one cycle's a hundredfold, and giving fragments that differ only in H their own sizes, in place of one, moved some onsets by over 200 K, in several functionals alike. Growth counts as the film's where it's near its composition, the precursor doesn't go on depositing with its residues, and no one foreign solid stays favoured, with over one atom a nm² of its foreign elements on the face, through all the doses (in unlimited growth, the precursor's) of the last cycle, or of most of the last ones where they swing. One usually is after some dose, so a real film may be impure. Growth doesn't count as self-limited where a longer dose of the precursor, or of a co-reactant with Al or Zn, was found to raise the deposit steeply, to several layers. All four functionals put every checked deposition from a halide, a carbonyl or RuO4 too far uphill, by about half of its enthalpy's mean size, so a lack of growth, or etching, may be false even where they agree. This model missed our pass mark against published processes (70% of each outcome right, and temperatures within 50 K, better than guessing their median and 75% in order). So did an earlier version, whose cases guided its changes. It ran at its own doses, on flat faces, and is fitted to no case, but wasn't built blind to any. Growth counted, self-limited or not, at any temperature that the paper tried, unless one foreign solid stayed favoured. The figures are rev-vdW-DF2's. Its new cases are too few for a pass. Of 6 processes that grew the metal, it grew it in 3, but all of those are just old cases with one more dose. In 6 that grew an oxide or a nitride, it grew no metal, but nothing else either. For 7 precursors, its temperatures of decomposition were a mean 219 K from the published ones (42% of the absolute temperature; +162 K with its sign), or 120 K (23%; +40 K) if their carbon can become graphite, against 85 K for guessing their median. Many of the published ones are only upper bounds, and one is disputed. On the old cases, which are no test of the changes, it grew the metal in 19 of the 24 that did (RPBE in 4, and rev-vdW-DF2 in 2 if every adsorbate crowds every other), and wrongly in 3 of the 11 that didn't. It was off by 78 K (16%; +58 K) in 18 lowest reported temperatures of growth, against 47 K for guessing, and by 267 K (50%; +255 K) in 8 of decomposition, or 126 K (24%; +37 K) with graphite, against 86 K. Temperatures outside 50 to 650 °C count as those ends, and without graphite 9 of the 15 precursors didn't decompose below 650 °C. Most of the processes that grew the metal burn the ligands of Ru, Rh or Ir, and none confirms the model's growth from a chloride, or of a silicide or an aluminide. The model also missed our pass mark on published processes for Co, Cu, Ni, Pt, W and four nitrides, with no silicide or aluminide among them. They were listed beforehand, but the model was then changed after runs on closely related cycles, and a few weren't calculated. In rev-vdW-DF2 it grew the metal in 13 of 15 that did (7 if every adsorbate crowds every other, and 4 in RPBE), though two of those were only a Cu precursor's own decomposition. The count stayed at 13 until more of nitrogen's steps were added, which made it 14, but that came after these results had been seen, so the gain is no test. It grew the metal in just 2 of 12 more that had been set aside as poorer tests. It grew a conducting nitride in 2 of 10 that did, and only from 450 °C. Of 28 that gave an oxide, another nitride or nothing, it wrongly grew the conductor in 11 (4 with that crowding), and nothing in 14. With O₂ or O₃ as the only co-reactant, all 12 processes of Co, Cu, Ni and W really gave oxides, but it gave the metal in 7. It was off by a mean 122 K (23% of the absolute temperature; +89 K with its sign) in 11 lowest reported temperatures of growth, most of all on the nitrides, against 79 K for guessing their median. In 11 temperatures of decomposition, many only bounds and none on Cu or Ni, it was off by 264 K (51%; +264 K), or 135 K (26%; +84 K) with graphite, against 66 K. Those figures count as 650 °C the 2 that didn't grow below that, and the 7 that didn't decompose (1 with graphite)."], "members": [{"member": "Ni(CH2CHCH2)2", "note": "Any metal from the precursor by itself grows at this compound face's rates, though it would soon cover the face, so such growth may be false. The precursor's carbon has no sink in the model's main runs, so any that stays shuts the face, and limits the growth by assumption. A lack of deposition by the precursor alone, or a window's upper end, is therefore no sign that it's stable. In the other limit, if its carbon can also become graphite with no barrier, which may be too easy, the precursor alone first goes on depositing at 250 °C in rev-vdW-DF2. Only bare C atoms and chains become graphite, so any other fragments can jam the face, and delay that by over 100 K. Near or below the simulated amounts of Ni* and CH2CHCH2*, DFT's layers rebuild the face or react, so their saturation is unsure, and a real face may go on reacting.", "rev-vdW-DF2": 523.0, "r²SCAN+rVV10": 523.0, "optB88-vdW": 523.0, "RPBE": 498.0}, {"member": "Ni(CH2CHCH2)Cp", "note": "No temperature can be given in RPBE. Any metal from the precursor by itself grows at this compound face's rates, though it would soon cover the face, so such growth may be false. The precursor's carbon has no sink in the model's main runs, so any that stays shuts the face, and limits the growth by assumption. A lack of deposition by the precursor alone, or a window's upper end, is therefore no sign that it's stable. In the other limit, if its carbon can also become graphite with no barrier, which may be too easy, the precursor alone first goes on depositing at 550 °C in rev-vdW-DF2. Only bare C atoms and chains become graphite, so any other fragments can jam the face, and delay that by over 100 K.", "rev-vdW-DF2": 823.0, "r²SCAN+rVV10": 873.0, "optB88-vdW": 848.0}, {"member": "Ni(CO)4", "note": "No temperature can be given in RPBE. With shared crowding, none. Any metal from the precursor by itself grows at this compound face's rates, though it would soon cover the face, so such growth may be false. The precursor's carbon has no sink in the model's main runs, so any that stays shuts the face, and limits the growth by assumption. A lack of deposition by the precursor alone, or a window's upper end, is therefore no sign that it's stable. In the other limit, if its carbon can also become graphite with no barrier, which may be too easy, the precursor alone first goes on depositing at 275 °C in rev-vdW-DF2. Only bare C atoms and chains become graphite, so any other fragments can jam the face, and delay that by over 100 K. Near or below the simulated amounts of Ni*, DFT's layers rebuild the face or react, so their saturation is unsure, and a real face may go on reacting.", "optB88-vdW": 498.0}, {"member": "Ni(EtCp)2", "note": "No temperature can be given in RPBE. With shared crowding, none. Any metal from the precursor by itself grows at this compound face's rates, though it would soon cover the face, so such growth may be false. The precursor's carbon has no sink in the model's main runs, so any that stays shuts the face, and limits the growth by assumption. A lack of deposition by the precursor alone, or a window's upper end, is therefore no sign that it's stable. In the other limit, if its carbon can also become graphite with no barrier, which may be too easy, the precursor alone first goes on depositing at 150 °C in rev-vdW-DF2. Only bare C atoms and chains become graphite, so any other fragments can jam the face, and delay that by over 100 K. Near or below the simulated amounts of Ni*, DFT's layers rebuild the face or react, so their saturation is unsure, and a real face may go on reacting.", "rev-vdW-DF2": 423.0, "optB88-vdW": 398.0}, {"member": "Ni(Me-amd)2", "note": "With shared crowding, 748 K. Any metal from the precursor by itself grows at this compound face's rates, though it would soon cover the face, so such growth may be false. As the precursor lands, a ligand already lets go of much of its hold on the metal, so its binding includes that, and its first barriers aren't those of the whole molecule. Whether a search finds such a form is partly chance, and can make similar precursors' binding differ by over 2 eV. The precursor's carbon has no sink in the model's main runs, so any that stays shuts the face, and limits the growth by assumption. A lack of deposition by the precursor alone, or a window's upper end, is therefore no sign that it's stable. In the other limit, if its carbon can also become graphite with no barrier, which may be too easy, the precursor alone first goes on depositing at 325 °C in rev-vdW-DF2. Only bare C atoms and chains become graphite, so any other fragments can jam the face, and delay that by over 100 K. Near or below the simulated amounts of Ni*, DFT's layers rebuild the face or react, so their saturation is unsure, and a real face may go on reacting.", "RPBE": 673.0}, {"member": "Ni(acac)2", "note": "No temperature can be given in rev-vdW-DF2, r²SCAN+rVV10, optB88-vdW and RPBE. The precursor's carbon has no sink in the model's main runs, so any that stays shuts the face, and limits the growth by assumption. A lack of deposition by the precursor alone, or a window's upper end, is therefore no sign that it's stable. In the other limit, if its carbon can also become graphite with no barrier, which may be too easy, the precursor alone still stops up to 650 °C in rev-vdW-DF2. Other residues, or fragments that don't reach bare C, can still shut the face, so that is no sign of stability either. Near or below the simulated amounts of O*, DFT's layers rebuild the face or react, so their saturation is unsure, and a real face may go on reacting."}, {"member": "Ni(dmap)2", "note": "No temperature can be given in rev-vdW-DF2, r²SCAN+rVV10, optB88-vdW and RPBE. Any metal from the precursor by itself grows at this compound face's rates, though it would soon cover the face, so such growth may be false. The precursor's carbon has no sink in the model's main runs, so any that stays shuts the face, and limits the growth by assumption. A lack of deposition by the precursor alone, or a window's upper end, is therefore no sign that it's stable. In the other limit, if its carbon can also become graphite with no barrier, which may be too easy, the precursor alone still stops up to 650 °C in rev-vdW-DF2. Other residues, or fragments that don't reach bare C, can still shut the face, so that is no sign of stability either. Near or below the simulated amounts of O*, DFT's layers rebuild the face or react, so their saturation is unsure, and a real face may go on reacting."}, {"member": "Ni(iPr-amd)2", "note": "No temperature can be given in RPBE. With shared crowding, none. Any metal from the precursor by itself grows at this compound face's rates, though it would soon cover the face, so such growth may be false. As the precursor lands, a ligand already lets go of much of its hold on the metal, so its binding includes that, and its first barriers aren't those of the whole molecule. Whether a search finds such a form is partly chance, and can make similar precursors' binding differ by over 2 eV. The precursor's carbon has no sink in the model's main runs, so any that stays shuts the face, and limits the growth by assumption. A lack of deposition by the precursor alone, or a window's upper end, is therefore no sign that it's stable. Only bare C atoms and chains become graphite, so any other fragments can jam the face, and delay that by over 100 K.", "r²SCAN+rVV10": 673.0}, {"member": "Ni(iPr-dad)2", "note": "No temperature can be given in RPBE. With shared crowding, none. Any metal from the precursor by itself grows at this compound face's rates, though it would soon cover the face, so such growth may be false. The precursor's carbon has no sink in the model's main runs, so any that stays shuts the face, and limits the growth by assumption. A lack of deposition by the precursor alone, or a window's upper end, is therefore no sign that it's stable. In the other limit, if its carbon can also become graphite with no barrier, which may be too easy, the precursor alone first goes on depositing at 400 °C in rev-vdW-DF2. Only bare C atoms and chains become graphite, so any other fragments can jam the face, and delay that by over 100 K.", "rev-vdW-DF2": 673.0, "r²SCAN+rVV10": 698.0}, {"member": "Ni(tmeda)Cl2", "note": "With shared crowding, 898 K. Any metal from the precursor by itself grows at this compound face's rates, though it would soon cover the face, so such growth may be false. The precursor's carbon has no sink in the model's main runs, so any that stays shuts the face, and limits the growth by assumption. A lack of deposition by the precursor alone, or a window's upper end, is therefore no sign that it's stable. In the other limit, if its carbon can also become graphite with no barrier, which may be too easy, the precursor alone first goes on depositing at 575 °C in rev-vdW-DF2. Only bare C atoms and chains become graphite, so any other fragments can jam the face, and delay that by over 100 K. Each functional takes free Ni(tmeda)Cl2 at its own lowest spin, with 0 unpaired electrons in rev-vdW-DF2, but 2 in r²SCAN+rVV10 and 2 in RPBE. On the face they all began from rev-vdW-DF2's spin, so one that favours another may bind it too weakly, by up to several tenths of an eV. Near or below the simulated amounts of Ni* and Cl*, DFT's layers rebuild the face or react, so their saturation is unsure, and a real face may go on reacting.", "rev-vdW-DF2": 848.0, "r²SCAN+rVV10": 848.0, "optB88-vdW": 848.0, "RPBE": 723.0}, {"member": "NiCp(NO)", "note": "No temperature can be given in rev-vdW-DF2, optB88-vdW and RPBE. With shared crowding, 898 K. Any metal from the precursor by itself grows at this compound face's rates, though it would soon cover the face, so such growth may be false. The precursor's carbon has no sink in the model's main runs, so any that stays shuts the face, and limits the growth by assumption. A lack of deposition by the precursor alone, or a window's upper end, is therefore no sign that it's stable. In the other limit, if its carbon can also become graphite with no barrier, which may be too easy, the precursor alone still stops up to 650 °C in rev-vdW-DF2. Other residues, or fragments that don't reach bare C, can still shut the face, so that is no sign of stability either. Near or below the simulated amounts of N* and O*, DFT's layers rebuild the face or react, so their saturation is unsure, and a real face may go on reacting.", "r²SCAN+rVV10": 923.0}, {"member": "NiCp2", "note": "No temperature can be given in r²SCAN+rVV10 and RPBE. With shared crowding, none. Any metal from the precursor by itself grows at this compound face's rates, though it would soon cover the face, so such growth may be false. The precursor's carbon has no sink in the model's main runs, so any that stays shuts the face, and limits the growth by assumption. A lack of deposition by the precursor alone, or a window's upper end, is therefore no sign that it's stable. In the other limit, if its carbon can also become graphite with no barrier, which may be too easy, the precursor alone first goes on depositing at 625 °C in rev-vdW-DF2. Only bare C atoms and chains become graphite, so any other fragments can jam the face, and delay that by over 100 K.", "rev-vdW-DF2": 898.0, "optB88-vdW": 898.0}]}, {"quantity": "the width of the film's window of self-limited growth up to 400 °C, in K (25 for each temperature in it)", "methods_and_checks": ["Our own mean-field simulations of thermal ALD on one face of the film, every 25 °C from 50 to 650 °C, with rate constants from plane-wave DFT: rev-vdW-DF2's structures and vibrations, and each functional's single points. Doses are 10 Pa of the precursor for 2 s and 100 Pa of each co-reactant for 10 s. optB88-vdW is close kin to rev-vdW-DF2, and RPBE has no dispersion, which can give a molecule a false barrier to landing. The model has only the film's own surface and buries free carbon only where a quantity says so, so it can miss the decomposition that ends a real window. It assumes that by-products never return, so that an uphill cycle can run, that a dose of Si or B limits itself, and that just one layer of a compound film can react in a cycle, and mixes freely. It also assumes that H and a co-reactant's own species don't crowd the precursor's, though in DFT's layers they do. Many windows rest on that, so a note gives rev-vdW-DF2's value with shared crowding where it differs. Each cycle has its own list of steps, whose choice can change a carbon-bearing precursor's growth hundreds of times, and decide whether there is any. A full layer can jam, since a step's products need their whole size in it, which can give a false lack of growth. Growth can be very sensitive to those sizes: making one residue 7% smaller cut one cycle's a hundredfold, and giving fragments that differ only in H their own sizes, in place of one, moved some onsets by over 200 K, in several functionals alike. Growth counts as the film's where it's near its composition, the precursor doesn't go on depositing with its residues, and no one foreign solid stays favoured, with over one atom a nm² of its foreign elements on the face, through all the doses (in unlimited growth, the precursor's) of the last cycle, or of most of the last ones where they swing. One usually is after some dose, so a real film may be impure. Growth doesn't count as self-limited where a longer dose of the precursor, or of a co-reactant with Al or Zn, was found to raise the deposit steeply, to several layers. All four functionals put every checked deposition from a halide, a carbonyl or RuO4 too far uphill, by about half of its enthalpy's mean size, so a lack of growth, or etching, may be false even where they agree. This model missed our pass mark against published processes (70% of each outcome right, and temperatures within 50 K, better than guessing their median and 75% in order). So did an earlier version, whose cases guided its changes. It ran at its own doses, on flat faces, and is fitted to no case, but wasn't built blind to any. Growth counted, self-limited or not, at any temperature that the paper tried, unless one foreign solid stayed favoured. The figures are rev-vdW-DF2's. Its new cases are too few for a pass. Of 6 processes that grew the metal, it grew it in 3, but all of those are just old cases with one more dose. In 6 that grew an oxide or a nitride, it grew no metal, but nothing else either. For 7 precursors, its temperatures of decomposition were a mean 219 K from the published ones (42% of the absolute temperature; +162 K with its sign), or 120 K (23%; +40 K) if their carbon can become graphite, against 85 K for guessing their median. Many of the published ones are only upper bounds, and one is disputed. On the old cases, which are no test of the changes, it grew the metal in 19 of the 24 that did (RPBE in 4, and rev-vdW-DF2 in 2 if every adsorbate crowds every other), and wrongly in 3 of the 11 that didn't. It was off by 78 K (16%; +58 K) in 18 lowest reported temperatures of growth, against 47 K for guessing, and by 267 K (50%; +255 K) in 8 of decomposition, or 126 K (24%; +37 K) with graphite, against 86 K. Temperatures outside 50 to 650 °C count as those ends, and without graphite 9 of the 15 precursors didn't decompose below 650 °C. Most of the processes that grew the metal burn the ligands of Ru, Rh or Ir, and none confirms the model's growth from a chloride, or of a silicide or an aluminide. The model also missed our pass mark on published processes for Co, Cu, Ni, Pt, W and four nitrides, with no silicide or aluminide among them. They were listed beforehand, but the model was then changed after runs on closely related cycles, and a few weren't calculated. In rev-vdW-DF2 it grew the metal in 13 of 15 that did (7 if every adsorbate crowds every other, and 4 in RPBE), though two of those were only a Cu precursor's own decomposition. The count stayed at 13 until more of nitrogen's steps were added, which made it 14, but that came after these results had been seen, so the gain is no test. It grew the metal in just 2 of 12 more that had been set aside as poorer tests. It grew a conducting nitride in 2 of 10 that did, and only from 450 °C. Of 28 that gave an oxide, another nitride or nothing, it wrongly grew the conductor in 11 (4 with that crowding), and nothing in 14. With O₂ or O₃ as the only co-reactant, all 12 processes of Co, Cu, Ni and W really gave oxides, but it gave the metal in 7. It was off by a mean 122 K (23% of the absolute temperature; +89 K with its sign) in 11 lowest reported temperatures of growth, most of all on the nitrides, against 79 K for guessing their median. In 11 temperatures of decomposition, many only bounds and none on Cu or Ni, it was off by 264 K (51%; +264 K), or 135 K (26%; +84 K) with graphite, against 66 K. Those figures count as 650 °C the 2 that didn't grow below that, and the 7 that didn't decompose (1 with graphite)."], "members": [{"member": "Ni(CH2CHCH2)2", "note": "Any metal from the precursor by itself grows at this compound face's rates, though it would soon cover the face, so such growth may be false. The precursor's carbon has no sink in the model's main runs, so any that stays shuts the face, and limits the growth by assumption. A lack of deposition by the precursor alone, or a window's upper end, is therefore no sign that it's stable. In the other limit, if its carbon can also become graphite with no barrier, which may be too easy, the precursor alone first goes on depositing at 250 °C in rev-vdW-DF2. Only bare C atoms and chains become graphite, so any other fragments can jam the face, and delay that by over 100 K. Growth counts as self-limited at 300 °C in optB88-vdW, though it's unlimited at a lower temperature. Only thresholds tell the two apart, so it may still rise in step with the dose. At 225 °C in RPBE, where no growth is given, Ni starts to deposit within 200 more cycles, though perhaps not as the pure film. A functional was run so long at one temperature at most, so growth may start late at others too. Near or below the simulated amounts of Ni* and CH2CHCH2*, DFT's layers rebuild the face or react, so their saturation is unsure, and a real face may go on reacting.", "rev-vdW-DF2": 0.0, "r²SCAN+rVV10": 0.0, "optB88-vdW": 0.0, "RPBE": 0.0}, {"member": "Ni(CH2CHCH2)Cp", "note": "With shared crowding, 0 K. The model keeps such atoms on top, for another dose to remove, so a real film may be less pure, or that solid. Any metal from the precursor by itself grows at this compound face's rates, though it would soon cover the face, so such growth may be false. The precursor's carbon has no sink in the model's main runs, so any that stays shuts the face, and limits the growth by assumption. A lack of deposition by the precursor alone, or a window's upper end, is therefore no sign that it's stable. In the other limit, if its carbon can also become graphite with no barrier, which may be too easy, the precursor alone first goes on depositing at 550 °C in rev-vdW-DF2. Only bare C atoms and chains become graphite, so any other fragments can jam the face, and delay that by over 100 K. In rev-vdW-DF2 at 325 °C a dose converts or removes nearly all of the main solid in the one layer within reach, so with a deeper reach it might go on.", "rev-vdW-DF2": 25.0, "r²SCAN+rVV10": 0.0, "optB88-vdW": 0.0, "RPBE": 0.0}, {"member": "Ni(CO)4", "note": "Any metal from the precursor by itself grows at this compound face's rates, though it would soon cover the face, so such growth may be false. The precursor's carbon has no sink in the model's main runs, so any that stays shuts the face, and limits the growth by assumption. A lack of deposition by the precursor alone, or a window's upper end, is therefore no sign that it's stable. In the other limit, if its carbon can also become graphite with no barrier, which may be too easy, the precursor alone first goes on depositing at 275 °C in rev-vdW-DF2. Only bare C atoms and chains become graphite, so any other fragments can jam the face, and delay that by over 100 K. Near or below the simulated amounts of Ni*, DFT's layers rebuild the face or react, so their saturation is unsure, and a real face may go on reacting.", "rev-vdW-DF2": 0.0, "r²SCAN+rVV10": 0.0, "optB88-vdW": 0.0, "RPBE": 0.0}, {"member": "Ni(EtCp)2", "note": "Any metal from the precursor by itself grows at this compound face's rates, though it would soon cover the face, so such growth may be false. The precursor's carbon has no sink in the model's main runs, so any that stays shuts the face, and limits the growth by assumption. A lack of deposition by the precursor alone, or a window's upper end, is therefore no sign that it's stable. In the other limit, if its carbon can also become graphite with no barrier, which may be too easy, the precursor alone first goes on depositing at 150 °C in rev-vdW-DF2. Only bare C atoms and chains become graphite, so any other fragments can jam the face, and delay that by over 100 K. At 100 °C in optB88-vdW, where no growth is given, Ni starts to deposit within 200 more cycles, though perhaps not as the pure film. A functional was run so long at one temperature at most, so growth may start late at others too. Near or below the simulated amounts of Ni*, DFT's layers rebuild the face or react, so their saturation is unsure, and a real face may go on reacting.", "rev-vdW-DF2": 0.0, "r²SCAN+rVV10": 0.0, "optB88-vdW": 0.0, "RPBE": 0.0}, {"member": "Ni(Me-amd)2", "note": "With shared crowding, 25 K. Any metal from the precursor by itself grows at this compound face's rates, though it would soon cover the face, so such growth may be false. As the precursor lands, a ligand already lets go of much of its hold on the metal, so its binding includes that, and its first barriers aren't those of the whole molecule. Whether a search finds such a form is partly chance, and can make similar precursors' binding differ by over 2 eV. The precursor's carbon has no sink in the model's main runs, so any that stays shuts the face, and limits the growth by assumption. A lack of deposition by the precursor alone, or a window's upper end, is therefore no sign that it's stable. In the other limit, if its carbon can also become graphite with no barrier, which may be too easy, the precursor alone first goes on depositing at 325 °C in rev-vdW-DF2. Only bare C atoms and chains become graphite, so any other fragments can jam the face, and delay that by over 100 K. Growth counts as self-limited at 425 °C in rev-vdW-DF2, though it's unlimited at a lower temperature. Only thresholds tell the two apart, so it may still rise in step with the dose. In rev-vdW-DF2 at 400 °C a dose converts or removes nearly all of the main solid in the one layer within reach, so with a deeper reach it might go on. Near or below the simulated amounts of Ni*, DFT's layers rebuild the face or react, so their saturation is unsure, and a real face may go on reacting.", "rev-vdW-DF2": 0.0, "r²SCAN+rVV10": 0.0, "optB88-vdW": 0.0, "RPBE": 0.0}, {"member": "Ni(PF3)4", "rev-vdW-DF2": 0.0, "r²SCAN+rVV10": 0.0, "optB88-vdW": 0.0, "RPBE": 0.0}, {"member": "Ni(acac)2", "note": "The precursor's carbon has no sink in the model's main runs, so any that stays shuts the face, and limits the growth by assumption. A lack of deposition by the precursor alone, or a window's upper end, is therefore no sign that it's stable. In the other limit, if its carbon can also become graphite with no barrier, which may be too easy, the precursor alone still stops up to 650 °C in rev-vdW-DF2. Other residues, or fragments that don't reach bare C, can still shut the face, so that is no sign of stability either. Near or below the simulated amounts of O*, DFT's layers rebuild the face or react, so their saturation is unsure, and a real face may go on reacting.", "rev-vdW-DF2": 0.0, "r²SCAN+rVV10": 0.0, "optB88-vdW": 0.0, "RPBE": 0.0}, {"member": "Ni(dmap)2", "note": "Any metal from the precursor by itself grows at this compound face's rates, though it would soon cover the face, so such growth may be false. The precursor's carbon has no sink in the model's main runs, so any that stays shuts the face, and limits the growth by assumption. A lack of deposition by the precursor alone, or a window's upper end, is therefore no sign that it's stable. In the other limit, if its carbon can also become graphite with no barrier, which may be too easy, the precursor alone still stops up to 650 °C in rev-vdW-DF2. Other residues, or fragments that don't reach bare C, can still shut the face, so that is no sign of stability either. Near or below the simulated amounts of O*, DFT's layers rebuild the face or react, so their saturation is unsure, and a real face may go on reacting.", "rev-vdW-DF2": 0.0, "r²SCAN+rVV10": 0.0, "optB88-vdW": 0.0, "RPBE": 0.0}, {"member": "Ni(iPr-amd)2", "note": "Any metal from the precursor by itself grows at this compound face's rates, though it would soon cover the face, so such growth may be false. As the precursor lands, a ligand already lets go of much of its hold on the metal, so its binding includes that, and its first barriers aren't those of the whole molecule. Whether a search finds such a form is partly chance, and can make similar precursors' binding differ by over 2 eV. The precursor's carbon has no sink in the model's main runs, so any that stays shuts the face, and limits the growth by assumption. A lack of deposition by the precursor alone, or a window's upper end, is therefore no sign that it's stable. Only bare C atoms and chains become graphite, so any other fragments can jam the face, and delay that by over 100 K. ", "rev-vdW-DF2": 0.0, "r²SCAN+rVV10": 0.0, "optB88-vdW": 0.0, "RPBE": 0.0}, {"member": "Ni(iPr-dad)2", "note": "Any metal from the precursor by itself grows at this compound face's rates, though it would soon cover the face, so such growth may be false. The precursor's carbon has no sink in the model's main runs, so any that stays shuts the face, and limits the growth by assumption. A lack of deposition by the precursor alone, or a window's upper end, is therefore no sign that it's stable. In the other limit, if its carbon can also become graphite with no barrier, which may be too easy, the precursor alone first goes on depositing at 400 °C in rev-vdW-DF2. Only bare C atoms and chains become graphite, so any other fragments can jam the face, and delay that by over 100 K. ", "rev-vdW-DF2": 0.0, "r²SCAN+rVV10": 0.0, "optB88-vdW": 0.0, "RPBE": 0.0}, {"member": "Ni(tmeda)Cl2", "note": "Any metal from the precursor by itself grows at this compound face's rates, though it would soon cover the face, so such growth may be false. The precursor's carbon has no sink in the model's main runs, so any that stays shuts the face, and limits the growth by assumption. A lack of deposition by the precursor alone, or a window's upper end, is therefore no sign that it's stable. In the other limit, if its carbon can also become graphite with no barrier, which may be too easy, the precursor alone first goes on depositing at 575 °C in rev-vdW-DF2. Only bare C atoms and chains become graphite, so any other fragments can jam the face, and delay that by over 100 K. Each functional takes free Ni(tmeda)Cl2 at its own lowest spin, with 0 unpaired electrons in rev-vdW-DF2, but 2 in r²SCAN+rVV10 and 2 in RPBE. On the face they all began from rev-vdW-DF2's spin, so one that favours another may bind it too weakly, by up to several tenths of an eV. Near or below the simulated amounts of Ni* and Cl*, DFT's layers rebuild the face or react, so their saturation is unsure, and a real face may go on reacting.", "rev-vdW-DF2": 0.0, "r²SCAN+rVV10": 0.0, "optB88-vdW": 0.0, "RPBE": 0.0}, {"member": "NiCl2", "note": "For this halide the functionals may err downhill. rev-vdW-DF2's enthalpy of NiCl2(g) → Ni(s) + Cl2(g) at 25 °C is 0.29 eV, 63% under CCSD(T)'s 0.78 (which uses the metal's measured sublimation), and optB88-vdW's is near it. So their growth, above all by the precursor alone, may be false or begin too cold. Any metal from the precursor by itself grows at this compound face's rates, though it would soon cover the face, so such growth may be false. In rev-vdW-DF2 NiCl2's dose is over 10,000 times its vapour pressure at 50 to 275 °C, so it would probably just condense there. The model doesn't let it, so any growth there may be false. Growth counts as self-limited at 450 °C in optB88-vdW, though it's unlimited at a lower temperature. Only thresholds tell the two apart, so it may still rise in step with the dose. At 575 °C in r²SCAN+rVV10; 550 °C in optB88-vdW the cycles don't settle, but swing, and their mean is given. Such swings need the model's uniform layer, and may not be real. Near or below the simulated amounts of Ni* and Cl*, DFT's layers rebuild the face or react, so their saturation is unsure, and a real face may go on reacting.", "rev-vdW-DF2": 0.0, "r²SCAN+rVV10": 0.0, "optB88-vdW": 0.0, "RPBE": 0.0}, {"member": "NiCp(NO)", "note": "Any metal from the precursor by itself grows at this compound face's rates, though it would soon cover the face, so such growth may be false. The precursor's carbon has no sink in the model's main runs, so any that stays shuts the face, and limits the growth by assumption. A lack of deposition by the precursor alone, or a window's upper end, is therefore no sign that it's stable. In the other limit, if its carbon can also become graphite with no barrier, which may be too easy, the precursor alone still stops up to 650 °C in rev-vdW-DF2. Other residues, or fragments that don't reach bare C, can still shut the face, so that is no sign of stability either. At 325 °C in optB88-vdW the cycles don't settle, but swing, and their mean is given. Such swings need the model's uniform layer, and may not be real. Near or below the simulated amounts of N* and O*, DFT's layers rebuild the face or react, so their saturation is unsure, and a real face may go on reacting.", "rev-vdW-DF2": 0.0, "r²SCAN+rVV10": 0.0, "optB88-vdW": 0.0, "RPBE": 0.0}, {"member": "NiCp2", "note": "Any metal from the precursor by itself grows at this compound face's rates, though it would soon cover the face, so such growth may be false. The precursor's carbon has no sink in the model's main runs, so any that stays shuts the face, and limits the growth by assumption. A lack of deposition by the precursor alone, or a window's upper end, is therefore no sign that it's stable. In the other limit, if its carbon can also become graphite with no barrier, which may be too easy, the precursor alone first goes on depositing at 625 °C in rev-vdW-DF2. Only bare C atoms and chains become graphite, so any other fragments can jam the face, and delay that by over 100 K. ", "rev-vdW-DF2": 0.0, "r²SCAN+rVV10": 0.0, "optB88-vdW": 0.0, "RPBE": 0.0}], "agreement": {"margin": 25.0, "all methods but RPBE": {"on_each_member's_sign": {"agree": 0, "disagree": 0, "too_close_to_tell": 14}, "on_each_pair's_order": {"agree": 0, "disagree": 0, "too_close_to_tell": 91}}, "all methods": {"on_each_member's_sign": {"agree": 0, "disagree": 0, "too_close_to_tell": 14}, "on_each_pair's_order": {"agree": 0, "disagree": 0, "too_close_to_tell": 91}}, "r²SCAN+rVV10 against rev-vdW-DF2": {"on_each_member's_sign": {"agree": 0, "disagree": 0, "too_close_to_tell": 14}, "on_each_pair's_order": {"agree": 0, "disagree": 0, "too_close_to_tell": 91}, "mean_difference": -1.79, "mean_absolute_difference_as_percent_of_the_mean_size": null, "mean_absolute_difference_in_changes_between_members_as_percent_of_their_mean_size": null}, "optB88-vdW against rev-vdW-DF2": {"on_each_member's_sign": {"agree": 0, "disagree": 0, "too_close_to_tell": 14}, "on_each_pair's_order": {"agree": 0, "disagree": 0, "too_close_to_tell": 91}, "mean_difference": -1.79, "mean_absolute_difference_as_percent_of_the_mean_size": null, "mean_absolute_difference_in_changes_between_members_as_percent_of_their_mean_size": null}, "RPBE against rev-vdW-DF2": {"on_each_member's_sign": {"agree": 0, "disagree": 0, "too_close_to_tell": 14}, "on_each_pair's_order": {"agree": 0, "disagree": 0, "too_close_to_tell": 91}, "mean_difference": -1.79, "mean_absolute_difference_as_percent_of_the_mean_size": null, "mean_absolute_difference_in_changes_between_members_as_percent_of_their_mean_size": null}}}]}